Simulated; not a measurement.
{"formula": "Rb4Ba2SnP4", "space_group": "Cc", "property": "band gap", "method": {"name": "HSE06, without phonons or spin–orbit coupling, but for the values that name the coupling", "program": "dft", "known_error": "In our tests on 150 semiconductors to which it gave 1 to 4 eV, HSE06 missed the measured gap by 0.3 eV on average, and was up to about 1 eV too narrow in ionic ones."}, "notes": ["The change that spin–orbit coupling makes to the gap is from HSE06 made self-consistent with it."], "values": {"band_gap_eV": 1.39, "gap_type": "direct", "valence_top_at": "Γ", "conduction_bottom_at": "Γ", "least_direct_gap_eV": 1.39, "band_gap_with_spin_orbit_eV": 1.39, "least_direct_gap_with_spin_orbit_eV": 1.39}, "structure": {"cell": {"a": 10.599, "b": 18.192, "c": 7.834, "beta": 93.37}, "sites": [["Rb", "4a", 0, 0.0703, 0], ["Rb", "4a", 0.0174, 0.2638, 0.8472], ["Rb", "4a", 0.0947, 0.4276, 0.5671], ["Rb", "4a", 0.3001, 0.3531, 0.0405], ["Ba", "4a", 0.0995, 0.2344, 0.3407], ["Ba", "4a", 0.3071, 0.0258, 0.3553], ["Sn", "4a", 0.3024, 0.1654, 0.7347], ["P", "4a", 0.1086, 0.0969, 0.602], ["P", "4a", 0.2924, 0.1565, 0.0627], ["P", "4a", 0.3084, 0.2973, 0.6318], ["P", "4a", 0.5024, 0.0974, 0.6519]], "relaxed_in": "r²SCAN+rVV10", "starting_structure": "a guess, made by putting other elements into another crystal's structure, and relaxing or resizing it with learned potentials"}, "ground_state": {"method": "r²SCAN+rVV10", "program": "dft", "energy_above_hull_meV_per_atom": 0, "band_gap_eV": 0.89, "band_gap_with_spin_orbit_eV": 0.89, "magnetic_order": "none"}, "run_times": {"this_property": ["HSE06 single point with band energies (22 atoms, 12 k-points, bands at 5 k-points): 42 s on 32 vCPUs (Intel Xeon).", "HSE06 single point (22 atoms, 6 k-points): 42 s on 16 vCPUs (Intel Xeon).", "HSE06+SOC single point (22 atoms, 6 k-points): 2.9 min on 16 vCPUs (AMD EPYC).", "Together these used 80 vCPU-minutes."]}}